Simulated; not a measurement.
{"formula": "RaZr2F10", "space_group": "C2/c", "property": "Bader charges", "method": {"name": "r²SCAN, with Bader's analysis of the density", "program": "our DFT code", "known_error": "In our tests on over 100 crystals, our DFT code's and VASP's mean charges of an element differed by 0.01 e in the median, and by about 0.3 e at most, in perchlorates, where our DFT code's match a calculation with all the electrons."}, "notes": ["A Bader charge is not an oxidation state: in a salt it's usually smaller, and in an alloy it also counts how the atoms share the space.", "Our own script averages the atoms' charges, and gives any maximum of the density on a bond between two like atoms of a non-metal or metalloid to those atoms.", "The values leave out spin–orbit coupling.", "The remaining notes are on the crystal's structure and ground state.", "Nearly all the compounds of Ra from which the hull is built are copies of like elements' compounds, so a missing competing phase is likelier than usual.", "The gap of a halide in r²SCAN is typically 25 to 35% too narrow, by our tests."], "values": {"mean_charges_e": {"Ra": 1.83, "Zr": 2.88, "F": -0.76}, "mean_basin_volumes_Å3": {"Ra": 28.2, "Zr": 9.7, "F": 15.3}}, "structure": {"cell": {"a": 6.195, "b": 15.764, "c": 8.794, "beta": 106.79}, "sites": [["Ra", "4e", 0, 0.0708, 0.25], ["Zr", "8f", 0.1884, 0.3428, 0.1014], ["F", "4e", 0, 0.2951, 0.25], ["F", "4e", 0, 0.7982, 0.25], ["F", "8f", 0.1036, 0.358, 0.5606], ["F", "8f", 0.1543, 0.2063, 0.0704], ["F", "8f", 0.1972, 0.0565, 0.9935], ["F", "8f", 0.2602, 0.0717, 0.7266]], "relaxed_in": "r²SCAN", "starting_structure": "a guess, made by putting other elements into another crystal's structure, with its cell estimated from like compounds, by learned potentials and a fit to DFT's volumes"}, "ground_state": {"method": "r²SCAN", "program": "our DFT code", "energy_above_hull_meV_per_atom": 12, "magnetic_order": "none"}, "notes_on_the_results": {"notes": ["The basins leave out 2% of the cell, where the density is under 0.001 electrons per bohr³."]}, "run_times": {"this_property": ["Our DFT code, r²SCAN single point with Bader charges (26 atoms, 96 k-points): 25 s on 16 vCPUs (Intel Xeon)."]}}